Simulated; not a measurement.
{"material": "P6₃/mcm Zr₅Al₃C(10-10) on Pnma LaAsTe(001)", "family": "metals on semiconductors and insulators", "design": {"substrate": "LaAsTe", "film": "Zr5Al3C", "fit": 1}, "method": "One abrupt interface between two stoichiometric slabs in vacuum, at 0 K, with the film strained to the substrate. Each crystal was relaxed beforehand in r²SCAN+rVV10 in VASP. The learned potential PET-MAD ranked its faces and endings, and with D3 chose the arrangement, and but for a ferromagnet set the film's thinning and inner displacements and each slab's far face, which DFT holds as they are. r²SCAN+rVV10 in our DFT code (PAW, 480 eV, dipole correction) relaxed up to 6 Å on each side of the interface, and the same atoms of each slab alone, for up to three pairs of endings. The values are those of the pair with the highest work of separation less what its two cuts cost in the potential. Band edges are those of the unstrained bulk crystals in HSE06, plus any spin–orbit shift from r²SCAN in VASP, lined up by the atoms' potentials in each slab's middle, and followed to the interface along any field there.", "check_against_measurements": {"summary": "The barriers were compared with published measurements on 249 pairs, whatever face was measured and with a pair's two barriers related by its measured gap, and were 0.45 eV off for electrons and 0.53 for holes (root mean square), with the largest misses on wide gaps. Their differences between two substrates under one metal beat predicting none, though for electrons only narrowly without the gaps of over 5 eV, but those between two metals on one substrate didn't: they were 0.44 eV off against 0.38, though 70% of those measured at 0.2 eV or more had the right sign. The works were compared with those of 62 pairs, mostly from liquid drops on ceramics or glass and then raised by 28% (the median by which the solid metals' calculated surface energies exceed their liquids' measured surface tensions), and were 0.76 J/m² too high on average, most of all on nitrides, SiC and diamond, and their differences were worse than predicting none (1.04 against 0.54 J/m²). The dipole is unchecked. Where two metals' barriers were calculated to differ by 0.65 eV or more, the measured difference was typically a third of that, so a ranking of metals is the calculation's, and may not hold in real contacts. The 25 electron barriers that were calculated at 0.6 eV or less, with 1.5 eV or more for holes, were 0.5 eV too low on average. About a fifth of the library was added after this comparison: most of its magnets, ordered alloys and semimetals, every crystal of over 24 atoms, and those with Pr, Nd or a noble gas. Eleven electron barriers with those metals, seven of them Cr's, were then 0.77 eV off, or 0.43 without Cr on BN, which was 2.2 eV too low. Three more were stopped unfinished.", "properties": {"electron barrier": {"bar": "missed, with an error in a change of substrate of 0.63 eV, against a bar of 0.40 and 1.31 for predicting no change", "least_change_taken_as_resolved": "0.65 eV"}, "hole barrier": {"bar": "missed, with an error in a change of substrate of 0.80 eV, against a bar of 0.40 and 1.71 for predicting no change", "least_change_taken_as_resolved": "0.8 eV"}}, "failed": {"a barrier's change between two metals on one substrate": "an error of 0.44 eV, against a bar of 0.40 and 0.38 for predicting no change", "work of separation": "an error in a change of 1.04 J/m², against a bar of 0.45 and 0.54 for predicting no change"}}, "known_limit": "Against measurements of liquid metals on crystals with a gap, this method's works of separation did worse than predicting no change. They are those of ideal, clean faces, and can be many times the measured ones, above all on diamond, SiC and nitrides.", "warnings": ["Spin–orbit coupling may close or invert LaAsTe's gap, which these edges don't allow for, so they may be out by a few tenths of an eV.", "Nothing tests whether the two crystals would react, or whether this interface could be grown. Other faces, endings or oxygen contents can give very different values."], "caution": "Some of these results are doubtful; see the notes after them.", "substrate": {"formula": "LaAsTe", "space_group": "Pnma", "lattice_lengths_A": [7.898, 4.183, 10.36], "face": "(001)", "cells_in_the_ending": 1, "outer_planes_before_relaxing": "LaTe, As at 1.2 Å, As at 2.0 Å", "hse06_gap_eV": 0.46, "spin_orbit_coupling_included": true, "bare_ionisation_energy_eV": 4.18, "bare_electron_affinity_eV": 3.73}, "film": {"formula": "Zr5Al3C", "space_group": "P6_3/mcm", "lattice_lengths_A": [8.297, 8.297, 5.617], "face": "(10-10)", "cells_in_the_ending": 1, "outer_planes_before_relaxing": "Al₂, Zr₂ at 0.5 Å, Zr₂ at 1.3 Å, Zr₂Al₂C₂ at 2.9 Å", "bare_work_function_eV": 4.57}, "fit": "3 cells of Zr₅Al₃C(10-10) on 4 of LaAsTe(001), with [1-210] along [100], in 132.2 Å² and 228 atoms; the film is strained by −0.7% and −4.8% in the plane and +1.8% along its normal", "values": {"electron_barrier_eV": -0.12, "hole_barrier_eV": 0.58, "work_of_separation_J_per_m2": 1.62, "shortest_distance_across_A": 2.55, "interface_dipole_eV": 0.96}, "standard_errors": {"electron_barrier_eV": 0.2, "hole_barrier_eV": 0.2}, "definitions": {"electron_barrier_eV": "The substrate's conduction edge less the Fermi level.", "hole_barrier_eV": "The Fermi level less the substrate's valence edge.", "work_of_separation_J_per_m2": "The energy to part the interface into two relaxed slabs, with the film still strained.", "shortest_distance_across_A": "The shortest distance between an atom of the substrate and one of the film.", "interface_dipole_eV": "How far joining raises the film's levels against the substrate's, from where a common vacuum level puts them.", "standard_errors": "Rough allowances for tied endings, a field in a slab or charge in r²SCAN's bands. They aren't statistical, and leave out the method's own error."}, "search": ["the learned potential PET-MAD, with D3's dispersion, relaxed 32 placings, and has a work of separation of 1.74 J/m² for this one", "LaAsTe ends, before relaxing and in one cell of its face, in LaTe, As at 1.2 Å, As at 2.0 Å", "Zr₅Al₃C ends, before relaxing and in one cell of its face, in Al₂, Zr₂ at 0.5 Å, Zr₂ at 1.3 Å, Zr₂Al₂C₂ at 2.9 Å"], "other_endings": [], "bonding": "shortest distance across 2.55 Å (Al–Te, the film's atom first); contacts within 1.17 times their covalent radii and 0.7 Å of both atoms' shortest: Al–Te 2.3 per nm² at 2.55–2.70 Å, Zr–Te 8.3 per nm² at 2.92–3.40 Å, Al–La 4.5 per nm² at 2.98–3.24 Å, Zr–As 3.0 per nm² at 3.15–3.23 Å, Zr–La 1.5 per nm² at 3.56 Å", "structure": {"cell_A": [[0.0, 7.898, 0.0], [-16.734, 0.0, 0.0], [0.0, 0.0, 53.76]], "symbols": "La Te As As Te La La Te As As Te La La Te As As Te La La Te As As Te La La Te As As Te La La Te As As Te La La Te As As Te La La Te As As Te La La Te As As Te La La Te As As Te La La Te As As Te La La Te As As Te La La Te As As Te La La Te As As Te La La Te As As Te La La Te As As Te La La Te As As Te La La Te As As Te La La Te As As Te La La Te As As Te La Al Al Zr Zr Zr Zr Zr Zr Al Al C C Zr Zr Zr Zr Al Al Al Al Zr Zr Zr Zr Zr Zr Al Al C C Zr Zr Zr Zr Al Al Al Al Zr Zr Zr Zr Zr Zr Al Al C C Zr Zr Zr Zr Al Al Al Al Zr Zr Zr Zr Zr Zr Al Al C C Zr Zr Zr Zr Al Al Al Al Zr Zr Zr Zr Zr Zr Al Al C C Zr Zr Zr Zr Al Al Al Al Zr Zr Zr Zr Zr Zr Al Al C C Zr Zr Zr Zr Al Al", "substrate_atoms": 120, "positions_from_the_learned_potential_A": [[-9.4, 5.45, 7.88], [-11.5, 3.26, 7.29], [-9.41, 0.6, 8.52], [-11.5, 7.23, 9.43], [-9.41, 4.53, 10.83], [-11.5, 2.13, 10.58], [-11.5, 6.13, 12.64], [-9.41, 0.73, 12.7], [-11.5, 3.25, 13.86], [-9.41, 4.65, 14.66], [-11.5, 7.17, 15.82], [-9.41, 1.76, 15.87], [-9.41, 5.71, 17.82], [-11.5, 3.22, 17.88], [-9.41, 0.7, 19.04], [-11.5, 7.2, 19.84], [-9.41, 4.68, 21.0], [-11.5, 2.18, 21.05], [-11.5, 6.13, 23.0], [-9.41, 0.73, 23.06], [-11.5, 3.25, 24.22], [-9.41, 4.65, 25.02], [-11.5, 7.17, 26.18], [-9.41, 1.76, 26.23], [-9.41, 5.74, 28.21], [-11.47, 3.33, 28.08], [-9.46, 0.56, 29.52], [-11.55, 7.22, 30.25], [-9.81, 4.76, 31.68], [-11.72, 2.26, 31.02], [-5.22, 5.45, 7.88], [-7.32, 3.26, 7.29], [-5.23, 0.6, 8.52], [-7.32, 7.23, 9.43], [-5.23, 4.53, 10.83], [-7.32, 2.13, 10.58], [-7.32, 6.13, 12.64], [-5.23, 0.73, 12.7], [-7.32, 3.25, 13.86], [-5.23, 4.65, 14.66], [-7.32, 7.17, 15.82], [-5.23, 1.76, 15.87], [-5.23, 5.71, 17.82], [-7.32, 3.22, 17.88], [-5.23, 0.7, 19.04], [-7.32, 7.2, 19.84], [-5.23, 4.68, 21.0], [-7.32, 2.18, 21.05], [-7.32, 6.13, 23.0], [-5.23, 0.73, 23.06], [-7.32, 3.25, 24.22], [-5.23, 4.65, 25.02], [-7.32, 7.17, 26.18], [-5.23, 1.76, 26.23], [-5.23, 5.7, 28.21], [-7.32, 3.27, 28.24], [-5.24, 0.48, 29.56], [-7.31, 7.09, 30.44], [-5.24, 4.65, 31.72], [-7.43, 2.07, 31.23], [-1.04, 5.45, 7.88], [-3.14, 3.26, 7.29], [-1.05, 0.6, 8.52], [-3.14, 7.23, 9.43], [-1.04, 4.53, 10.83], [-3.14, 2.13, 10.58], [-3.14, 6.13, 12.64], [-1.05, 0.73, 12.7], [-3.14, 3.25, 13.86], [-1.05, 4.65, 14.66], [-3.14, 7.17, 15.82], [-1.05, 1.76, 15.87], [-1.05, 5.71, 17.82], [-3.14, 3.22, 17.88], [-1.05, 0.7, 19.04], [-3.14, 7.2, 19.84], [-1.05, 4.68, 21.0], [-3.14, 2.18, 21.05], [-3.14, 6.13, 23.0], [-1.05, 0.73, 23.06], [-3.14, 3.25, 24.22], [-1.05, 4.65, 25.02], [-3.14, 7.17, 26.18], [-1.05, 1.76, 26.23], [-1.05, 5.74, 28.21], [-3.14, 3.27, 28.25], [-1.02, 0.55, 29.52], [-3.14, 7.08, 30.45], [-0.66, 4.73, 31.67], [-3.05, 2.06, 31.23], [-13.59, 5.45, 7.88], [-15.69, 3.26, 7.29], [-13.6, 0.6, 8.52], [-15.69, 7.23, 9.43], [-13.6, 4.53, 10.83], [-15.69, 2.13, 10.58], [-15.69, 6.13, 12.64], [-13.6, 0.73, 12.7], [-15.69, 3.25, 13.86], [-13.6, 4.65, 14.66], [-15.69, 7.17, 15.82], [-13.6, 1.76, 15.87], [-13.6, 5.71, 17.82], [-15.69, 3.22, 17.88], [-13.6, 0.7, 19.04], [-15.69, 7.2, 19.84], [-13.6, 4.68, 21.0], [-15.69, 2.18, 21.05], [-15.69, 6.13, 23.0], [-13.6, 0.73, 23.06], [-15.69, 3.25, 24.22], [-13.6, 4.65, 25.02], [-15.69, 7.17, 26.18], [-13.6, 1.76, 26.23], [-13.6, 5.72, 28.02], [-15.72, 3.33, 28.09], [-13.6, 0.56, 29.29], [-15.65, 7.21, 30.24], [-13.6, 4.96, 31.1], [-15.5, 2.23, 31.03], [-2.47, 0.11, 46.46], [-16.41, 4.98, 46.47], [-15.0, 2.55, 45.94], [-1.08, 2.54, 45.93], [-16.4, 7.42, 45.07], [-2.46, 5.56, 45.07], [-2.46, 0.4, 43.49], [-16.41, 4.69, 43.49], [-2.47, 3.27, 43.51], [-16.4, 1.82, 43.51], [-15.01, 6.49, 43.47], [-1.07, 6.49, 43.47], [-2.46, 5.57, 41.85], [-16.4, 7.42, 41.85], [-15.01, 2.55, 41.07], [-1.07, 2.54, 41.08], [-16.41, 4.94, 40.57], [-2.46, 0.15, 40.57], [-2.46, 4.1, 39.13], [-16.41, 0.99, 39.13], [-15.01, 6.49, 38.63], [-1.07, 6.5, 38.62], [-16.38, 3.48, 37.85], [-2.47, 1.63, 37.89], [-2.43, 4.39, 36.28], [-16.43, 0.72, 36.28], [-2.61, 7.23, 36.21], [-16.27, 5.76, 36.09], [-15.02, 2.49, 36.21], [-1.06, 2.56, 36.31], [-2.49, 1.63, 34.74], [-16.46, 3.44, 34.62], [-15.12, 6.46, 33.28], [-1.2, 6.53, 33.88], [-16.57, 0.94, 33.49], [-2.54, 4.1, 33.55], [-8.05, 0.11, 46.46], [-5.26, 4.98, 46.47], [-3.84, 2.55, 45.94], [-6.65, 2.54, 45.93], [-5.25, 7.42, 45.07], [-8.04, 5.56, 45.07], [-8.04, 0.4, 43.49], [-5.25, 4.69, 43.49], [-8.04, 3.27, 43.51], [-5.24, 1.82, 43.51], [-3.85, 6.49, 43.47], [-6.65, 6.49, 43.47], [-8.04, 5.57, 41.85], [-5.25, 7.42, 41.85], [-3.86, 2.55, 41.07], [-6.64, 2.54, 41.08], [-5.25, 4.94, 40.57], [-8.04, 0.15, 40.57], [-8.04, 4.1, 39.13], [-5.25, 0.99, 39.13], [-3.86, 6.49, 38.63], [-6.65, 6.5, 38.62], [-5.25, 3.53, 37.87], [-8.03, 1.63, 37.89], [-8.06, 4.38, 36.28], [-5.24, 0.8, 36.28], [-7.87, 7.23, 36.22], [-5.25, 5.83, 36.08], [-3.86, 2.61, 36.29], [-6.63, 2.61, 36.29], [-8.0, 1.63, 34.74], [-5.24, 3.49, 34.63], [-3.86, 6.63, 33.52], [-6.66, 6.65, 33.5], [-5.25, 1.08, 33.4], [-7.95, 4.1, 33.55], [-13.62, 0.11, 46.46], [-10.83, 4.98, 46.47], [-9.42, 2.55, 45.94], [-12.23, 2.54, 45.93], [-10.83, 7.42, 45.07], [-13.62, 5.56, 45.07], [-13.61, 0.4, 43.49], [-10.83, 4.69, 43.49], [-13.62, 3.27, 43.51], [-10.82, 1.82, 43.51], [-9.43, 6.49, 43.47], [-12.22, 6.49, 43.47], [-13.62, 5.57, 41.85], [-10.83, 7.42, 41.85], [-9.43, 2.55, 41.07], [-12.22, 2.54, 41.08], [-10.83, 4.94, 40.57], [-13.62, 0.15, 40.57], [-13.62, 4.1, 39.13], [-10.83, 0.99, 39.13], [-9.43, 6.49, 38.63], [-12.22, 6.5, 38.62], [-10.85, 3.47, 37.85], [-13.62, 1.57, 37.81], [-13.62, 4.27, 36.22], [-10.8, 0.72, 36.27], [-13.62, 7.11, 35.98], [-10.99, 5.75, 36.11], [-9.43, 2.55, 36.31], [-12.22, 2.49, 36.21], [-13.62, 1.53, 34.59], [-10.77, 3.43, 34.62], [-9.32, 6.49, 33.95], [-12.1, 6.46, 33.29], [-10.6, 0.93, 33.47], [-13.61, 3.95, 33.46]], "relaxed_positions_A": [[-9.4, 5.45, 7.88], [-11.5, 3.26, 7.29], [-9.41, 0.6, 8.52], [-11.5, 7.23, 9.43], [-9.41, 4.53, 10.83], [-11.5, 2.13, 10.58], [-11.5, 6.13, 12.64], [-9.41, 0.73, 12.7], [-11.5, 3.25, 13.86], [-9.41, 4.65, 14.66], [-11.5, 7.17, 15.82], [-9.41, 1.76, 15.87], [-9.41, 5.71, 17.82], [-11.5, 3.22, 17.88], [-9.41, 0.7, 19.04], [-11.5, 7.2, 19.84], [-9.41, 4.68, 21.0], [-11.5, 2.18, 21.05], [-11.5, 6.13, 23.0], [-9.41, 0.73, 23.06], [-11.5, 3.25, 24.22], [-9.41, 4.65, 25.02], [-11.5, 7.17, 26.18], [-9.41, 1.76, 26.23], [-9.4, 5.72, 28.2], [-11.48, 3.33, 28.1], [-9.42, 0.51, 29.5], [-11.56, 7.2, 30.22], [-9.77, 4.74, 31.68], [-11.68, 2.19, 31.07], [-5.22, 5.45, 7.88], [-7.32, 3.26, 7.29], [-5.23, 0.6, 8.52], [-7.32, 7.23, 9.43], [-5.23, 4.53, 10.83], [-7.32, 2.13, 10.58], [-7.32, 6.13, 12.64], [-5.23, 0.73, 12.7], [-7.32, 3.25, 13.86], [-5.23, 4.65, 14.66], [-7.32, 7.17, 15.82], [-5.23, 1.76, 15.87], [-5.23, 5.71, 17.82], [-7.32, 3.22, 17.88], [-5.23, 0.7, 19.04], [-7.32, 7.2, 19.84], [-5.23, 4.68, 21.0], [-7.32, 2.18, 21.05], [-7.32, 6.13, 23.0], [-5.23, 0.73, 23.06], [-7.32, 3.25, 24.22], [-5.23, 4.65, 25.02], [-7.32, 7.17, 26.18], [-5.23, 1.76, 26.23], [-5.23, 5.69, 28.21], [-7.32, 3.27, 28.22], [-5.23, 0.48, 29.55], [-7.3, 7.09, 30.4], [-5.24, 4.58, 31.72], [-7.42, 2.07, 31.26], [-1.04, 5.45, 7.88], [-3.14, 3.26, 7.29], [-1.05, 0.6, 8.52], [-3.14, 7.23, 9.43], [-1.04, 4.53, 10.83], [-3.14, 2.13, 10.58], [-3.14, 6.13, 12.64], [-1.05, 0.73, 12.7], [-3.14, 3.25, 13.86], [-1.05, 4.65, 14.66], [-3.14, 7.17, 15.82], [-1.05, 1.76, 15.87], [-1.05, 5.71, 17.82], [-3.14, 3.22, 17.88], [-1.05, 0.7, 19.04], [-3.14, 7.2, 19.84], [-1.05, 4.68, 21.0], [-3.14, 2.18, 21.05], [-3.14, 6.13, 23.0], [-1.05, 0.73, 23.06], [-3.14, 3.25, 24.22], [-1.05, 4.65, 25.02], [-3.14, 7.17, 26.18], [-1.05, 1.76, 26.23], [-1.06, 5.72, 28.2], [-3.14, 3.27, 28.22], [-1.05, 0.51, 29.5], [-3.17, 7.09, 30.41], [-0.7, 4.73, 31.68], [-3.05, 2.07, 31.26], [-13.59, 5.45, 7.88], [-15.69, 3.26, 7.29], [-13.6, 0.6, 8.52], [-15.69, 7.23, 9.43], [-13.6, 4.53, 10.83], [-15.69, 2.13, 10.58], [-15.69, 6.13, 12.64], [-13.6, 0.73, 12.7], [-15.69, 3.25, 13.86], [-13.6, 4.65, 14.66], [-15.69, 7.17, 15.82], [-13.6, 1.76, 15.87], [-13.6, 5.71, 17.82], [-15.69, 3.22, 17.88], [-13.6, 0.7, 19.04], [-15.69, 7.2, 19.84], [-13.6, 4.68, 21.0], [-15.69, 2.18, 21.05], [-15.69, 6.13, 23.0], [-13.6, 0.73, 23.06], [-15.69, 3.25, 24.22], [-13.6, 4.65, 25.02], [-15.69, 7.17, 26.18], [-13.6, 1.76, 26.23], [-13.6, 5.72, 28.02], [-15.71, 3.33, 28.1], [-13.6, 0.54, 29.3], [-15.64, 7.2, 30.22], [-13.6, 4.9, 31.12], [-15.53, 2.19, 31.07], [-2.46, 0.11, 46.51], [-16.4, 4.98, 46.51], [-14.99, 2.56, 45.99], [-1.07, 2.55, 45.98], [-16.4, 7.42, 45.12], [-2.45, 5.57, 45.12], [-2.45, 0.4, 43.54], [-16.4, 4.7, 43.54], [-2.46, 3.28, 43.56], [-16.39, 1.82, 43.56], [-15.0, 6.5, 43.52], [-1.06, 6.5, 43.52], [-2.45, 5.58, 41.9], [-16.4, 7.42, 41.9], [-15.01, 2.55, 41.12], [-1.06, 2.55, 41.13], [-16.4, 4.95, 40.62], [-2.45, 0.16, 40.62], [-2.45, 4.1, 39.18], [-16.4, 1.0, 39.18], [-15.0, 6.5, 38.68], [-1.06, 6.5, 38.67], [-16.37, 3.48, 37.88], [-2.47, 1.64, 37.92], [-2.41, 4.4, 36.31], [-16.45, 0.72, 36.33], [-2.67, 7.24, 36.23], [-16.2, 5.77, 36.16], [-15.02, 2.48, 36.23], [-1.06, 2.56, 36.33], [-2.48, 1.64, 34.75], [-16.46, 3.45, 34.66], [-15.06, 6.48, 33.31], [-1.14, 6.5, 33.97], [-16.58, 0.94, 33.57], [-2.53, 4.11, 33.57], [-8.04, 0.11, 46.51], [-5.25, 4.98, 46.51], [-3.84, 2.56, 45.99], [-6.65, 2.55, 45.98], [-5.24, 7.42, 45.12], [-8.03, 5.57, 45.12], [-8.03, 0.4, 43.54], [-5.24, 4.7, 43.54], [-8.04, 3.28, 43.56], [-5.24, 1.82, 43.56], [-3.85, 6.5, 43.52], [-6.64, 6.5, 43.52], [-8.03, 5.58, 41.9], [-5.24, 7.42, 41.9], [-3.85, 2.55, 41.12], [-6.64, 2.55, 41.13], [-5.25, 4.95, 40.62], [-8.03, 0.16, 40.62], [-8.03, 4.1, 39.18], [-5.24, 1.0, 39.18], [-3.85, 6.5, 38.68], [-6.64, 6.5, 38.67], [-5.24, 3.53, 37.89], [-8.01, 1.64, 37.92], [-8.08, 4.4, 36.3], [-5.24, 0.84, 36.32], [-7.81, 7.24, 36.23], [-5.24, 5.89, 36.11], [-3.85, 2.63, 36.29], [-6.63, 2.63, 36.29], [-8.01, 1.63, 34.75], [-5.24, 3.54, 34.66], [-3.84, 6.64, 33.46], [-6.64, 6.64, 33.45], [-5.24, 1.12, 33.45], [-7.95, 4.11, 33.57], [-13.62, 0.11, 46.51], [-10.83, 4.98, 46.51], [-9.41, 2.56, 45.99], [-12.22, 2.55, 45.98], [-10.82, 7.42, 45.12], [-13.61, 5.57, 45.12], [-13.61, 0.4, 43.54], [-10.82, 4.7, 43.54], [-13.62, 3.28, 43.56], [-10.81, 1.82, 43.56], [-9.43, 6.5, 43.52], [-12.22, 6.5, 43.52], [-13.61, 5.58, 41.9], [-10.82, 7.42, 41.9], [-9.43, 2.55, 41.12], [-12.21, 2.55, 41.13], [-10.82, 4.95, 40.62], [-13.61, 0.16, 40.62], [-13.61, 4.1, 39.18], [-10.82, 1.0, 39.18], [-9.43, 6.5, 38.68], [-12.22, 6.5, 38.67], [-10.85, 3.48, 37.88], [-13.61, 1.58, 37.86], [-13.61, 4.26, 36.26], [-10.77, 0.72, 36.33], [-13.61, 7.09, 36.05], [-11.02, 5.77, 36.16], [-9.42, 2.55, 36.33], [-12.2, 2.48, 36.23], [-13.61, 1.52, 34.63], [-10.76, 3.45, 34.66], [-9.35, 6.5, 33.98], [-12.16, 6.48, 33.31], [-10.63, 0.93, 33.57], [-13.61, 3.92, 33.48]], "largest_force_eV_per_A": 0.076}, "notes_on_the_results": {"warnings": ["The Fermi level has reached r²SCAN's own conduction band, whose carriers hold it back, so the barriers are less sure. The edges are read just behind the relaxed atoms.", "A negative barrier's size isn't reliable, since the edges were corrected after the charge had settled, and the k-mesh misses the band's extremum. It means that there is little or no barrier, and that the other is about the gap."]}, "run_times": ["structure search with the learned potential PET-MAD and D3 (228 atoms): 378 s on 16 vCPUs (AMD EPYC).", "r²SCAN+rVV10 potentials and edges of a bulk crystal in our DFT code (12 atoms): 10 s on 16 vCPUs (Intel Xeon).", "HSE06 band edges of a bulk crystal in our DFT code (12 atoms): 24 s on 16 vCPUs (AMD EPYC).", "r²SCAN+rVV10 relaxation of a slab in our DFT code, 3 runs (108 to 228 atoms): 64 to 1,785 s each on 16 vCPUs (AMD EPYC, Intel Xeon).", "r²SCAN+rVV10 single point of a slab in our DFT code (228 atoms): 332 s on 60 vCPUs (AMD EPYC).", "r²SCAN+rVV10 single point of a slab in our DFT code, 2 runs (108 to 120 atoms): 75 to 205 s each on 16 vCPUs (AMD EPYC)."]}